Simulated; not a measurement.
{"material": "F-43m AlSb(110) on Pnma La₂S₃(101)", "family": "junctions of semiconductors and insulators", "design": {"substrate": "La2S3", "film": "AlSb", "fit": 1}, "method": "Our DFT code. r²SCAN+rVV10 with PAW at 480 eV and a dipole correction, on two stoichiometric slabs that meet at one interface, in vacuum. A metal's slab is about 12 Å thick, and another's about 18 to 22 Å, or less in the densest crystals. The learned potential PET-MAD, with D3, thins the strained film, relaxes each slab's far face, and searches the placings of a few stored endings. It moves a magnetic metal, and some other magnets, only as a whole, and those thin as a usual metal does. For up to three pairs of endings, DFT then relaxes up to 6 Å on each side of the interface, with the rest of the film rigid, and the same atoms of each slab alone. The values are those of the pair with the highest work of separation less the cost of its two cuts, which is the potential's less what the bare slabs gain in DFT. Band edges are the unstrained bulk crystals' in HSE06, plus spin–orbit shifts from r²SCAN in VASP where an element is as heavy as Cu (in a magnet, only with Se, Br, Te or I). They are lined up by the atoms' potentials in each slab's middle, and followed to the interface along any field there. Where a metal's carriers enter r²SCAN's own bands, they are read just behind the relaxed atoms. The crystals were relaxed once beforehand in VASP's r²SCAN+rVV10, and PET-MAD ranked their faces.", "check_against_measurements": {"summary": "The valence offsets were compared with published measurements on 103 pairs, whatever face was measured, and the conduction offsets on 40, many of them derived from measured gaps. They were 0.91 and 0.93 eV off (root mean square). Half of the valence offsets were within 0.38 eV, but 19 missed by over 1 eV, and the worst by 3.9 eV. Sorted afterwards, those with a face that is said to be made neutral by a partly filled plane, or with a warning of a field, did no better than predicting no change, and those with a gap of over 6 eV were about 1.2 eV off. The work and the dipole are unchecked. About a fifth of the library was added after this comparison: most of its magnets, ordered alloys and semimetals, every crystal of over 24 atoms, and those with Pr, Nd or a noble gas.", "properties": {"valence offset": {"bar": "missed, with a mean error in a change of 0.92 eV, against a bar of 0.35 and 1.76 for predicting no change", "least_change_taken_as_resolved": "0.95 eV"}, "conduction offset": {"bar": "missed, with a mean error in a change of 0.70 eV, against a bar of 0.35 and 1.42 for predicting no change", "least_change_taken_as_resolved": "0.95 eV"}}}, "known_limit": "Our DFT code often warns that a k-mesh, which is shifted off Γ, lacks the crystal's symmetry. For 107 bulk crystals with that warning, the HSE06 gaps were within 0.1 eV of VASP's. Its effect on the slabs is untested.", "no_result": "The electrons did not reach self-consistency.", "run_times": ["r²SCAN+rVV10 potentials and edges of a bulk crystal in our DFT code, 2 runs (2 to 20 atoms): 8 to 9 s each on 16 vCPUs (AMD EPYC).", "HSE06 band edges of a bulk crystal in our DFT code (20 atoms): 6 s on 60 vCPUs (AMD EPYC).", "HSE06 band edges of a bulk crystal in our DFT code (2 atoms): 15 s on 16 vCPUs (AMD EPYC).", "structure search with the learned potential PET-MAD and D3 (146 atoms): 372 s on 16 vCPUs (AMD EPYC)."]}